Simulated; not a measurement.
{"material": "I4/mmm Pt₂Si(112) on F-43m ZnSe(110)", "family": "metals on semiconductors and insulators", "design": {"substrate": "ZnSe", "film": "Pt2Si", "fit": 1}, "method": "One abrupt interface between two stoichiometric slabs in vacuum, at 0 K, with the film strained to the substrate. Indices are on the axes of each space group's standard setting. Each crystal was relaxed beforehand in r²SCAN+rVV10 in VASP. The learned potential PET-MAD ranked its faces and endings, and with D3 chose the arrangement, and but for magnetic metals and some other magnets set the film's thinning and inner displacements and each slab's far face, which DFT holds as they are. r²SCAN+rVV10 in our DFT code (PAW, 480 eV, dipole correction) relaxed up to 6 Å on each side of the interface, and the same atoms of each slab alone, for up to three pairs of endings. The values are those of the pair with the highest work of separation less the cost of its two cuts, which is the potential's less what the bare slabs gain in DFT. Band edges are those of the unstrained bulk crystals in HSE06, plus any spin–orbit shift from r²SCAN in VASP, lined up by the atoms' potentials in each slab's middle, and followed to the interface along any field there.", "check_against_measurements": {"summary": "The barriers were compared with published measurements on 249 pairs, whatever face was measured and with a pair's two barriers related by its measured gap, and were 0.45 eV off for electrons and 0.53 for holes (root mean square), with the largest misses on wide gaps. Their differences between two substrates under one metal beat predicting none, though for electrons only narrowly without the gaps of over 5 eV, but those between two metals on one substrate didn't: they were 0.44 eV off against 0.38, though 70% of those measured at 0.2 eV or more had the right sign. The works were compared with those of 62 pairs, mostly from liquid drops on ceramics or glass and then raised by 28% (the median by which the solid metals' calculated surface energies exceed their liquids' measured surface tensions), and were 0.76 J/m² too high on average, most of all on nitrides, SiC and diamond, and their differences were worse than predicting none (1.04 against 0.54 J/m²). The dipole is unchecked. Where two metals' barriers were calculated to differ by 0.65 eV or more, the measured difference was typically a third of that, so a ranking of metals is the calculation's, and may not hold in real contacts. The 25 electron barriers that were calculated at 0.6 eV or less, with 1.5 eV or more for holes, were 0.5 eV too low on average. About a fifth of the library was added after this comparison: most of its magnets, ordered alloys and semimetals, every crystal of over 24 atoms, and those with Pr, Nd or a noble gas. Eleven electron barriers with those metals, seven of them Cr's, were then 0.77 eV off, or 0.43 without Cr on BN, which was 2.2 eV too low. Three more were stopped unfinished.", "properties": {"electron barrier": {"bar": "missed, with an error in a change of substrate of 0.63 eV, against a bar of 0.40 and 1.31 for predicting no change", "least_change_taken_as_resolved": "0.65 eV"}, "hole barrier": {"bar": "missed, with an error in a change of substrate of 0.80 eV, against a bar of 0.40 and 1.71 for predicting no change", "least_change_taken_as_resolved": "0.8 eV"}}, "failed": {"a barrier's change between two metals on one substrate": "an error of 0.44 eV, against a bar of 0.40 and 0.38 for predicting no change", "work of separation": "an error in a change of 1.04 J/m², against a bar of 0.45 and 0.54 for predicting no change"}}, "known_limit": "Against measurements of liquid metals on crystals with a gap, this method's works of separation did worse than predicting no change. They are those of ideal, clean faces, and can be many times the measured ones, above all on diamond, SiC and nitrides. Our DFT code often warns that a k-mesh, which is shifted off Γ, lacks the crystal's symmetry. For 107 bulk crystals with that warning, the HSE06 gaps were within 0.1 eV of VASP's. Its effect on the slabs is untested.", "warnings": ["Nothing tests how far the two crystals would react in time, or whether this interface could be grown. Other faces, endings or oxygen contents can give very different values."], "substrate": {"formula": "ZnSe", "space_group": "F-43m", "lattice_lengths_A": [5.645, 5.645, 5.645], "face": "(110)", "cells_in_the_ending": 1, "outer_planes_before_relaxing": "ZnSe, ZnSe at 2.0 Å", "on_the_relaxed_bare_face": "each element's outermost atom lies at a depth of 0.0 Å for Se and 0.6 Å for Zn", "hse06_gap_eV": 2.34, "r2scan_rvv10_gap_without_spin_orbit_coupling_eV": 1.87, "spin_orbit_coupling_included": true, "bare_ionisation_energy_eV": 6.18, "bare_electron_affinity_eV": 3.84}, "film": {"formula": "Pt2Si", "space_group": "I4/mmm", "lattice_lengths_A": [3.938, 3.938, 5.954], "face": "(112)", "cells_in_the_ending": 1, "outer_planes_before_relaxing": "Pt₂Si, Pt₂Si at 2.0 Å", "on_the_relaxed_bare_face": "each element's outermost atom lies at a depth of 0.0 Å for Si and 0.1 Å for Pt", "note": "The lattice lengths are the unstrained crystal's, and the bare levels the strained film's.", "bare_work_function_eV": 5.35}, "fit": "1 cell of Pt₂Si(112) on 1 of ZnSe(110), with [11-1] along [1-10], in 22.5 Å² and 38 atoms; the film is strained by +1.4% and −2.1% in the plane and +0.6% along its normal", "values": {"electron_barrier_eV": 1.0, "hole_barrier_eV": 1.35, "work_of_separation_J_per_m2": 1.16, "shortest_distance_across_A": 2.52, "interface_dipole_eV": 0.52}, "standard_errors": {}, "definitions": {"electron_barrier_eV": "The substrate's conduction edge less the Fermi level.", "hole_barrier_eV": "The Fermi level less the substrate's valence edge.", "work_of_separation_J_per_m2": "The energy to part the interface into two relaxed slabs, with the film still strained.", "shortest_distance_across_A": "The shortest distance between an atom of the substrate and one of the film.", "interface_dipole_eV": "How far joining raises the film's levels against the substrate's, from where a common vacuum level puts them."}, "search": ["the learned potential PET-MAD, with D3's dispersion, relaxed 32 placings, and has a work of separation of 1.32 J/m² for this one", "ZnSe ends, before relaxing and in one cell of its face, in ZnSe, ZnSe at 2.0 Å", "Pt₂Si ends, before relaxing and in one cell of its face, in Pt₂Si, Pt₂Si at 2.0 Å"], "other_endings": [], "bonding": "shortest distance across 2.52 Å (Pt–Se, the film's atom first); contacts within 1.17 times their covalent radii and 0.7 Å of both atoms' shortest: Pt–Se 8.9 per nm² at 2.52–2.98 Å, Pt–Zn 4.4 per nm² at 2.70 Å, Si–Zn 4.4 per nm² at 2.70 Å", "structure": {"cell_A": [[3.991, 0.0, 0.0], [0.0, 5.645, 0.0], [0.0, 0.0, 44.8]], "symbols": "Zn Se Zn Se Zn Se Zn Se Zn Se Zn Se Zn Se Zn Se Zn Se Zn Se Pt Pt Si Pt Pt Si Pt Pt Si Pt Pt Si Pt Pt Si Pt Pt Si", "substrate_atoms": 20, "positions_from_the_learned_potential_A": [[1.99, 3.24, 7.85], [3.99, 4.36, 7.22], [0.0, 5.63, 9.28], [2.0, 1.41, 9.39], [2.0, 2.83, 11.38], [0.0, 4.25, 11.34], [0.0, 0.0, 13.35], [2.0, 1.41, 13.35], [2.0, 2.82, 15.35], [0.0, 4.23, 15.35], [0.0, 0.0, 17.35], [2.0, 1.41, 17.35], [2.0, 2.82, 19.34], [0.0, 4.23, 19.34], [3.99, 5.63, 21.34], [1.99, 1.39, 21.32], [2.0, 2.88, 23.23], [3.99, 4.24, 23.37], [0.02, 5.57, 25.44], [2.03, 1.38, 25.15], [3.85, 2.39, 37.48], [3.85, 5.28, 37.48], [1.85, 1.02, 37.58], [1.85, 5.25, 35.5], [1.85, 2.43, 35.49], [3.84, 3.84, 35.58], [3.83, 2.43, 33.5], [3.83, 5.24, 33.5], [1.83, 1.01, 33.51], [1.81, 5.26, 31.49], [1.83, 2.42, 31.49], [3.82, 3.84, 31.49], [3.81, 2.43, 29.49], [3.79, 5.25, 29.49], [1.81, 1.02, 29.41], [1.77, 5.17, 27.46], [1.76, 2.4, 27.41], [3.77, 3.8, 27.48]], "relaxed_positions_A": [[1.99, 3.24, 7.85], [3.99, 4.36, 7.22], [0.0, 5.63, 9.28], [2.0, 1.41, 9.39], [2.0, 2.83, 11.38], [0.0, 4.25, 11.34], [0.0, 0.0, 13.35], [2.0, 1.41, 13.35], [2.0, 2.82, 15.35], [0.0, 4.23, 15.35], [0.0, 0.0, 17.35], [2.0, 1.41, 17.35], [2.0, 2.82, 19.34], [0.0, 4.23, 19.34], [4.0, 5.64, 21.35], [2.0, 1.39, 21.31], [2.0, 2.88, 23.24], [3.99, 4.23, 23.36], [0.04, 5.56, 25.45], [2.05, 1.34, 25.13], [3.82, 2.4, 37.48], [3.82, 5.3, 37.48], [1.82, 1.03, 37.59], [1.82, 5.26, 35.5], [1.82, 2.44, 35.5], [3.81, 3.85, 35.59], [3.8, 2.45, 33.5], [3.8, 5.25, 33.5], [1.8, 1.03, 33.51], [1.79, 5.27, 31.49], [1.8, 2.43, 31.48], [3.79, 3.85, 31.49], [3.8, 2.43, 29.49], [3.78, 5.26, 29.48], [1.8, 1.03, 29.42], [1.78, 5.16, 27.48], [1.78, 2.39, 27.41], [3.79, 3.79, 27.47]], "largest_force_eV_per_A": 0.024}, "run_times": ["structure search with the learned potential PET-MAD and D3 (38 atoms): 90 s on 16 vCPUs (AMD EPYC).", "r²SCAN+rVV10 potentials and edges of a bulk crystal in our DFT code (2 atoms): 5 s on 16 vCPUs (Intel Xeon).", "HSE06 band edges of a bulk crystal in our DFT code (2 atoms): 6 s on 16 vCPUs (AMD EPYC).", "r²SCAN+rVV10 relaxation of a slab in our DFT code, 3 runs (18 to 38 atoms): 16 to 78 s each on 16 vCPUs (AMD EPYC, Intel Xeon).", "r²SCAN+rVV10 single point of a slab in our DFT code, 3 runs (18 to 38 atoms): 12 to 64 s each on 16 vCPUs (AMD EPYC)."]}